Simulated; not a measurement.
{"series": "Wet etching by OH⁻, with 6 further water molecules: Si(OH)₃ bound to a bridging C", "what_changes": "the group that leaves", "about": "These values are gathered from the members' own records, and the series may have further members that aren't given here. A pair of members is compared in the methods that have both. The methods disagree on it if two put it in opposite orders, each by more than any stated margin, and it's otherwise too close to tell if one is within that margin. Signs are counted likewise. A percentage is null where the mean size is within the margin. Agreement between methods doesn't show that they're right.", "quantities": [{"quantity": "the free-energy barrier at 25 °C, in kJ/mol, as the largest rise from the separate reactants, their complex or an intermediate", "methods_and_checks": ["Each cluster is a free molecule, whose name gives the bond that breaks after a dash, or as atoms 1 and 2 of its SMILES, and one step's rate isn't a film's etch rate. The functionals' values are def2-TZVPD single points by PySCF 2.15.1, in SMD water unless another continuum is named, on B3LYP-D4's structures, which a learned potential proposed, and with B3LYP-D4's vibrations. Any CCSD(T) is Psi4 1.11's DLPNO, with MP2's correction to the basis limit and ωB97M-V's solvation. The separate reactants are the cluster alone, and the etchant with its waters, each at 1 mol/L but for water, which is pure. Every method's barrier is along the path whose top is the lowest found by ωB97M-V, though it may start from a minimum beside that path, and every method's highest free energy is on that same path, which needn't be the lowest by the other methods. These calculations missed their check against measurements. ωB97M-V's barriers are 13 kJ/mol (17%) off on average for molecules in water, and order 49 of 53 clearly different pairs rightly, but its differences are about as far off as the measured ones are large. Against films' etch rates it's 27 kJ/mol (30%) off for Si, Ge and their compounds, and 44 (54%) too low for metals' oxides. It orders only 24 of 35 clear pairs of films rightly, and wrongly makes nitride faster than silica in dilute HF, and Ge slower than Si in H₂O₂.", "Water's own path also runs in such a bath, so a barrier above water's doesn't mean that this etchant slows the step."], "members": [{"member": "Si(OH)₃–CH₃", "note": "Associative. Its record lists a doubt.", "ωB97M-V": 137.6, "PBE0-D3(BJ)": 143.4, "r²SCAN-D4": 140.9, "LC-ωPBE-D3(BJ)": 151.0, "ωB97M-V in C-PCM": 133.8}, {"member": "Si(OH)₃–CH₂SiH₃", "note": "Associative. Its record lists a doubt.", "ωB97M-V": 110.6, "PBE0-D3(BJ)": 116.5, "r²SCAN-D4": 114.0, "LC-ωPBE-D3(BJ)": 124.5, "ωB97M-V in C-PCM": 109.0}], "agreement": {"margin": 4.0, "all methods": {"on_each_member's_sign": {"agree": 2, "disagree": 0}, "on_each_pair's_order": {"agree": 1, "disagree": 0}}, "PBE0-D3(BJ) against ωB97M-V": {"on_each_member's_sign": {"agree": 2, "disagree": 0}, "on_each_pair's_order": {"agree": 1, "disagree": 0}, "mean_difference": 5.85, "mean_absolute_difference_as_percent_of_the_mean_size": 4.7, "mean_absolute_difference_in_changes_between_members_as_percent_of_their_mean_size": 0.4}, "r²SCAN-D4 against ωB97M-V": {"on_each_member's_sign": {"agree": 2, "disagree": 0}, "on_each_pair's_order": {"agree": 1, "disagree": 0}, "mean_difference": 3.35, "mean_absolute_difference_as_percent_of_the_mean_size": 2.7, "mean_absolute_difference_in_changes_between_members_as_percent_of_their_mean_size": 0.4}, "LC-ωPBE-D3(BJ) against ωB97M-V": {"on_each_member's_sign": {"agree": 2, "disagree": 0}, "on_each_pair's_order": {"agree": 1, "disagree": 0}, "mean_difference": 13.7, "mean_absolute_difference_as_percent_of_the_mean_size": 11.0, "mean_absolute_difference_in_changes_between_members_as_percent_of_their_mean_size": 1.9}, "ωB97M-V in C-PCM against ωB97M-V": {"on_each_member's_sign": {"agree": 2, "disagree": 0}, "on_each_pair's_order": {"agree": 1, "disagree": 0}, "mean_difference": -2.7, "mean_absolute_difference_as_percent_of_the_mean_size": 2.2, "mean_absolute_difference_in_changes_between_members_as_percent_of_their_mean_size": 8.1}}}, {"quantity": "the path's highest free energy above the separate reactants at 25 °C, in kJ/mol", "methods_and_checks": ["Each cluster is a free molecule, whose name gives the bond that breaks after a dash, or as atoms 1 and 2 of its SMILES, and one step's rate isn't a film's etch rate. The functionals' values are def2-TZVPD single points by PySCF 2.15.1, in SMD water unless another continuum is named, on B3LYP-D4's structures, which a learned potential proposed, and with B3LYP-D4's vibrations. Any CCSD(T) is Psi4 1.11's DLPNO, with MP2's correction to the basis limit and ωB97M-V's solvation. The separate reactants are the cluster alone, and the etchant with its waters, each at 1 mol/L but for water, which is pure. Every method's barrier is along the path whose top is the lowest found by ωB97M-V, though it may start from a minimum beside that path, and every method's highest free energy is on that same path, which needn't be the lowest by the other methods. These calculations missed their check against measurements. ωB97M-V's barriers are 13 kJ/mol (17%) off on average for molecules in water, and order 49 of 53 clearly different pairs rightly, but its differences are about as far off as the measured ones are large. Against films' etch rates it's 27 kJ/mol (30%) off for Si, Ge and their compounds, and 44 (54%) too low for metals' oxides. It orders only 24 of 35 clear pairs of films rightly, and wrongly makes nitride faster than silica in dilute HF, and Ge slower than Si in H₂O₂.", "Water's own path also runs in such a bath, so a barrier above water's doesn't mean that this etchant slows the step."], "members": [{"member": "Si(OH)₃–CH₃", "ωB97M-V": 132.0, "PBE0-D3(BJ)": 133.8, "r²SCAN-D4": 129.0, "LC-ωPBE-D3(BJ)": 151.0, "ωB97M-V in C-PCM": 122.0}, {"member": "Si(OH)₃–CH₂SiH₃", "ωB97M-V": 99.1, "PBE0-D3(BJ)": 100.6, "r²SCAN-D4": 95.2, "LC-ωPBE-D3(BJ)": 118.8, "ωB97M-V in C-PCM": 91.1}], "agreement": {"margin": 4.0, "all methods": {"on_each_member's_sign": {"agree": 2, "disagree": 0}, "on_each_pair's_order": {"agree": 1, "disagree": 0}}, "PBE0-D3(BJ) against ωB97M-V": {"on_each_member's_sign": {"agree": 2, "disagree": 0}, "on_each_pair's_order": {"agree": 1, "disagree": 0}, "mean_difference": 1.65, "mean_absolute_difference_as_percent_of_the_mean_size": 1.4, "mean_absolute_difference_in_changes_between_members_as_percent_of_their_mean_size": 0.9}, "r²SCAN-D4 against ωB97M-V": {"on_each_member's_sign": {"agree": 2, "disagree": 0}, "on_each_pair's_order": {"agree": 1, "disagree": 0}, "mean_difference": -3.45, "mean_absolute_difference_as_percent_of_the_mean_size": 3.0, "mean_absolute_difference_in_changes_between_members_as_percent_of_their_mean_size": 2.7}, "LC-ωPBE-D3(BJ) against ωB97M-V": {"on_each_member's_sign": {"agree": 2, "disagree": 0}, "on_each_pair's_order": {"agree": 1, "disagree": 0}, "mean_difference": 19.4, "mean_absolute_difference_as_percent_of_the_mean_size": 16.7, "mean_absolute_difference_in_changes_between_members_as_percent_of_their_mean_size": 2.1}, "ωB97M-V in C-PCM against ωB97M-V": {"on_each_member's_sign": {"agree": 2, "disagree": 0}, "on_each_pair's_order": {"agree": 1, "disagree": 0}, "mean_difference": -9.0, "mean_absolute_difference_as_percent_of_the_mean_size": 7.8, "mean_absolute_difference_in_changes_between_members_as_percent_of_their_mean_size": 6.1}}}]}